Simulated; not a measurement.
{"series": "Adsorption of compounds of Zr on hydroxylated β-Ga₂O₃(010), with 5.8 terminal OH and 5.8 bridging OH per nm²", "what_changes": "the ligands", "about": "These values are gathered from the members' own records, and the series may have further members that aren't given here. A pair of members is compared in the methods that have both. The methods disagree on it if two put it in opposite orders, each by more than any stated margin, and it's otherwise too close to tell if one is within that margin. Signs are counted likewise. A percentage is null where the mean size is within the margin. Agreement between methods doesn't show that they're right.", "quantities": [{"quantity": "adsorption energy, in eV", "methods_and_checks": ["Plane-wave PAW DFT, with one adsorbate in a periodic slab's cell. A learned potential proposed the poses, r²SCAN+rVV10 relaxed the best, and the other functionals took its lowest structure, which they relaxed again on metals and left as it was elsewhere, so another form may be lower in them. Each value is for the lowest structure found in which the adsorbate stays whole, counted from the clean slab and the free adsorbate, and is negative for binding. A member that reacted in every start, or in effect in its lowest structure, is missing. Reactions weren't searched for and no barrier was calculated, so a member with no remark on a lower product may be only metastable too. Members can also differ in their cell, as each one's coverage shows, and unlike surfaces in their slab's thickness and in how fully they're ended."], "members": [{"member": "ZrCl4", "note": "0.7 per nm²; Zr bonded to the surface's O at 2.12 Å, hydrogen-bonded, with 1 Zr–Cl bond much stretched; counted from a metastable form of the clean slab; the search also met a lower product of a reaction, at -2.57 eV in r²SCAN+rVV10; its class is unchecked against measurements; its own record has a doubt", "r²SCAN+rVV10": -2.5, "rev-vdW-DF2": -2.01, "RPBE-D3": -1.77, "HSE06-D3": -2.5, "ωB97M-V": -2.63}, {"member": "Zr(NMe2)4", "note": "0.7 per nm²; Zr bonded to the surface's O at 2.16 Å, hydrogen-bonded; counted from a metastable form of the clean slab; the search also met a lower product of a reaction, at -3.39 eV in r²SCAN+rVV10; its class is unchecked against measurements", "r²SCAN+rVV10": -1.92, "rev-vdW-DF2": -1.47, "RPBE-D3": -1.55, "HSE06-D3": -1.8, "ωB97M-V": -1.97}, {"member": "ZrCp(NMe2)3", "note": "0.7 per nm²; hydrogen-bonded; counted from a metastable form of the clean slab; its class is unchecked against measurements", "r²SCAN+rVV10": -1.28, "rev-vdW-DF2": -1.09, "RPBE-D3": -1.14, "HSE06-D3": -1.28, "ωB97M-V": -1.27}, {"member": "Zr(NEtMe)4", "note": "0.5 per nm²; Zr bonded to the surface's O at 2.45 Å, hydrogen-bonded; counted from a metastable form of the clean slab; the search also met a lower product of a reaction, at -2.86 eV in r²SCAN+rVV10; its class is unchecked against measurements", "r²SCAN+rVV10": -1.66, "rev-vdW-DF2": -1.37, "RPBE-D3": -1.47, "HSE06-D3": -1.62, "ωB97M-V": -1.66}], "agreement": {"margin": 0.05, "all methods": {"on_each_member's_sign": {"agree": 4, "disagree": 0}, "on_each_pair's_order": {"agree": 6, "disagree": 0}}, "rev-vdW-DF2 against r²SCAN+rVV10": {"on_each_member's_sign": {"agree": 4, "disagree": 0}, "on_each_pair's_order": {"agree": 6, "disagree": 0}, "mean_difference": 0.355, "mean_absolute_difference_as_percent_of_the_mean_size": 19.3, "mean_absolute_difference_in_changes_between_members_as_percent_of_their_mean_size": 27.0}, "RPBE-D3 against r²SCAN+rVV10": {"on_each_member's_sign": {"agree": 4, "disagree": 0}, "on_each_pair's_order": {"agree": 6, "disagree": 0}, "mean_difference": 0.357, "mean_absolute_difference_as_percent_of_the_mean_size": 19.4, "mean_absolute_difference_in_changes_between_members_as_percent_of_their_mean_size": 49.7}, "HSE06-D3 against r²SCAN+rVV10": {"on_each_member's_sign": {"agree": 4, "disagree": 0}, "on_each_pair's_order": {"agree": 6, "disagree": 0}, "mean_difference": 0.04, "mean_absolute_difference_as_percent_of_the_mean_size": 2.2, "mean_absolute_difference_in_changes_between_members_as_percent_of_their_mean_size": 10.2}, "ωB97M-V against r²SCAN+rVV10": {"on_each_member's_sign": {"agree": 4, "disagree": 0}, "on_each_pair's_order": {"agree": 6, "disagree": 0}, "mean_difference": -0.0425, "mean_absolute_difference_as_percent_of_the_mean_size": 2.6, "mean_absolute_difference_in_changes_between_members_as_percent_of_their_mean_size": 12.0}}}]}